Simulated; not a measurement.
{"formula": "AgPdCl6", "space_group": "C2/c", "property": "orbital make-up of the electronic states", "method": {"name": "r²SCAN+rVV10, with Löwdin's projections of the states", "program": "our DFT code", "known_error": "In our tests on 61 crystals, our DFT code and VASP agreed within 0.05 eV on a centre and 1 point on a share nine times in ten, but another choice of orbitals often changes a share by 10 to 60% of itself, and typically moves a centre by 0.1 eV, or by 0.3 for an early metal's d and 0.7 for a metal's p."}, "notes": ["Our DFT code projects the states on free atoms' orbitals, made orthogonal by Löwdin's method, and our own script averages over energy, so counts and shares are approximate.", "A shell's centre is the mean energy of the middle 80% of its filled states, over all its element's atoms, and its marks are the means around their 10% and 90% points. Its count includes its share of the bonds, so a formally empty shell has one too.", "Energies are from the valence-band top, and states are counted down to −12 eV, or −17 for Cl 3p. A shell may have gaps between its marks, so its centre is a mean and needn't be a level. Weight in a distant band can pull a mark far out, and the centre too.", "The shares of the highest filled and the lowest empty state are means over any states that are degenerate with them. Those within 0.3 eV can differ, since a flatter band nearby can outweigh that state.", "The rest of the states lies in shells that aren't named, such as most elements' outer s, or in no orbital, as between the atoms. Most metals' empty p shells aren't projected on, so their neighbours' counts and shares take in part of that weight.", "The remaining notes are on the crystal's structure and ground state.", "Without a U, the gap in r²SCAN+rVV10 of a compound with moments on an open d shell can be several times too narrow.", "r²SCAN+rVV10 can choose the wrong magnetic order, or give one to a crystal that really has none."], "values": {"filled_shells": {"Ag 4d": {"electrons_per_atom": 9.5, "centre_eV": -3.24, "lower_mark_eV": -4.8, "upper_mark_eV": -1.1}, "Pd 4d": {"electrons_per_atom": 8.2, "centre_eV": -4.24, "lower_mark_eV": -5.5, "upper_mark_eV": -1.5}, "Cl 3p": {"electrons_per_atom": 5.3, "centre_eV": -2.51, "lower_mark_eV": -5.1, "upper_mark_eV": -0.7}}, "shares_within_0.3_eV_of_the_valence_band_top_percent": {"Cl 3p": 73, "Ag 4d": 24, "Pd 4d": 2, "the rest": 1}, "shares_within_0.3_eV_of_the_conduction_band_bottom_percent": {"Cl 3p": 63, "Ag 4d": 34, "Pd 4d": 2, "the rest": 2}, "shares_of_the_highest_filled_state_percent": {"Cl 3p": 74, "Ag 4d": 22, "Pd 4d": 3, "the rest": 1}, "shares_of_the_lowest_empty_state_percent": {"Cl 3p": 61, "Ag 4d": 34, "Pd 4d": 3, "the rest": 2}}, "structure": {"cell": {"a": 6.478, "b": 10.59, "c": 11.12, "beta": 93.81}, "sites": [["Ag", "4e", 0, 0.0012, 0.25], ["Pd", "4e", 0, 0.3354, 0.25], ["Cl", "8f", 0.1477, 0.1768, 0.3771], ["Cl", "8f", 0.1439, 0.4875, 0.3773], ["Cl", "8f", 0.2077, 0.1654, 0.8623]], "relaxed_in": "r²SCAN+rVV10", "starting_structure": "a guess, made by putting other elements into another crystal's structure, and relaxing or resizing it with learned potentials"}, "ground_state": {"method": "r²SCAN+rVV10", "program": "our DFT code", "energy_above_hull_meV_per_atom": 0, "magnetic_order": "antiferromagnetic"}, "run_times": {"this_property": ["Our DFT code, r²SCAN+rVV10 single point with density of states (16 atoms, 108 k-points, 500-point k-mesh for the density of states, spin-polarised): 5.1 min on 16 vCPUs (Intel Xeon)."]}}